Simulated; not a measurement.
{"formula": "AgBS2", "space_group": "R3c", "property": "surface energy and band edges", "of": {"face": "(0 1 -1 2)", "terminations": ["AgS, with Ag at 0.24 Å beneath it as cut", "Ag, with S at 0.33 Å beneath it as cut"]}, "method": {"name": "r²SCAN on a slab", "program": "dft"}, "notes": ["The slab's two sides differ, so its energy and stress are their means, and any pair of numbers is in the order of the terminations.", "The slab is bare and stoichiometric. A learned potential (PET-OMat) chose its cut.", "The remaining notes are on the crystal's structure and ground state.", "r²SCAN puts Cu's and Ag's filled d levels too high, so such a compound's gap is typically 0.6 to 1.1 eV too narrow, and can close."], "caution": "Some of these results are doubtful; see the notes after them.", "structure": {"cell": {"a": 15.517, "c": 7.322}, "sites": [["Ag", "18b", 0.0131, 0.4686, 0], ["B", "18b", 0.021, 0.1208, 0.6265], ["S", "18b", 0.0429, 0.2461, 0.6417], ["S", "18b", 0.131, 0.0229, 0.1217]], "relaxed_in": "r²SCAN", "starting_structure": "a guess, made by putting other elements into another crystal's structure, and relaxing or resizing it with learned potentials", "slab": {"atoms": 120, "thickness_A": 17.7, "surface_cell": {"a": 9.29, "b": 15.52, "gamma": 90.0}}}, "values": {"mean_surface_energy_J_per_m2": null, "ionisation_energy_eV": null, "electron_affinity_eV": null}, "ground_state": {"method": "r²SCAN", "program": "dft", "energy_above_hull_meV_per_atom": 0, "magnetic_order": "none"}, "notes_on_the_results": {"notes": ["As cut, the slab has an electric field inside, from a polar cut or from charge that passes between its sides, and it wasn't relaxed. Another termination of this face needn't have one. Such a field tilts a slab's levels, and makes its energy depend on its thickness. So its figures are unreliable, and none is given as a value.", "The cut breaks 4.2 Ag–S (2.51 to 2.55 Å) bonds per nm², besides 1.4 Ag–S (3.30 Å) contacts, for the two new faces together.", "The remaining notes are on the crystal's structure and ground state.", "Only estimates put some other structures of this formula higher, so one may still be lower. They rest partly on stored DFT results in the DFT code's r²SCAN+rVV10, shifted by a fit to the scale of the DFT code's r²SCAN, and partly on a structure that a learned potential relaxed, and DFT didn't."], "on_the_method": {"known_error": "None applies, since it gives no value."}}, "run_times": {"this_property": ["The learned potential PET-OMat, first guess at the structure, which DFT may not use (24 atoms): 12 s on 4 vCPUs (Intel Xeon).", "The learned potential PET-OMat, screening and relaxations of candidate slabs, 5 runs (at most 128 atoms): from 1.8 min (1 face) to 5.5 min (13 faces) on 16 vCPUs (AMD EPYC), summing to 15 min.", "r²SCAN single point, 13 runs: from 13 s (24 atoms, 42 k-points) to 5.0 min (120 atoms, 24 k-points, cell with vacuum) on 16 vCPUs (AMD EPYC), summing to 18 min.", "r²SCAN single point, 4 runs: from 19 s (24 atoms, 40 k-points) to 33 s (24 atoms, 36 k-points) on 4 vCPUs (AMD EPYC), summing to 1.8 min.", "r²SCAN relaxation in a fixed cell, 2 runs (6 k-points, cell with vacuum): 39 s (48 atoms, 8 steps) and 47 s (72 atoms, 6 steps) on 16 vCPUs (AMD EPYC).", "r²SCAN single point with band energies (72 atoms, 9 k-points, bands at 17 k-points, cell with vacuum): 79 s on 16 vCPUs (AMD EPYC).", "r²SCAN single point with band energies, 2 runs (24 atoms, bands at 1 k-point): 14 s (3×3×3 k-mesh) and 16 s (28 k-points) on 4 vCPUs (AMD EPYC).", "HSE06 single point with band energies (24 atoms, 28 k-points, bands at 2 k-points): 63 s on 16 vCPUs (AMD EPYC).", "HSE06 single point (48 atoms, 4 k-points, cell with vacuum): 63 s on 16 vCPUs (AMD EPYC).", "Together these used 10 vCPU-hours.", "These runs were for 6 cuts of its faces together."]}}